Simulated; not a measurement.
{"material": "P6₃/mmc YCuO₂(11-22) on F-43m AlSb(100)", "family": "junctions of semiconductors and insulators", "design": {"substrate": "AlSb", "film": "YCuO2", "fit": 1}, "method": "One abrupt interface between two stoichiometric slabs in vacuum, at 0 K, with the film strained to the substrate. Indices are on the axes of each space group's standard setting. Each crystal was relaxed beforehand in r²SCAN+rVV10 in VASP. The learned potential PET-MAD ranked its faces and endings, and with D3 chose the arrangement, and but for magnetic metals and some other magnets set the film's thinning and inner displacements and each slab's far face, which DFT holds as they are. r²SCAN+rVV10 in our DFT code (PAW, 480 eV, dipole correction) relaxed up to 6 Å on each side of the interface, and the same atoms of each slab alone, for up to three pairs of endings. The values are those of the pair with the highest work of separation less the cost of its two cuts, which is the potential's less what the bare slabs gain in DFT. Band edges are those of the unstrained bulk crystals in HSE06, plus any spin–orbit shift from r²SCAN in VASP, lined up by the atoms' potentials in each slab's middle, and followed to the interface along any field there.", "check_against_measurements": {"summary": "The valence offsets were compared with published measurements on 103 pairs, whatever face was measured, and the conduction offsets on 40, many of them derived from measured gaps. They were 0.91 and 0.93 eV off (root mean square). Half of the valence offsets were within 0.38 eV, but 19 missed by over 1 eV, and the worst by 3.9 eV. Sorted afterwards, those with a face that is said to be made neutral by a partly filled plane, or with a warning of a field, did no better than predicting no change, and those with a gap of over 6 eV were about 1.2 eV off. The work and the dipole are unchecked. About a fifth of the library was added after this comparison: most of its magnets, ordered alloys and semimetals, every crystal of over 24 atoms, and those with Pr, Nd or a noble gas.", "properties": {"valence offset": {"bar": "missed, with a mean error in a change of 0.92 eV, against a bar of 0.35 and 1.76 for predicting no change", "least_change_taken_as_resolved": "0.95 eV"}, "conduction offset": {"bar": "missed, with a mean error in a change of 0.70 eV, against a bar of 0.35 and 1.42 for predicting no change", "least_change_taken_as_resolved": "0.95 eV"}}}, "known_limit": "Our DFT code often warns that a k-mesh, which is shifted off Γ, lacks the crystal's symmetry. For 107 bulk crystals with that warning, the HSE06 gaps were within 0.1 eV of VASP's. Its effect on the slabs is untested.", "warnings": ["Nothing tests how far the two crystals would react in time, or whether this interface could be grown. Other faces, endings or oxygen contents can give very different values."], "caution": "Some of these results are doubtful; see the notes after them.", "substrate": {"formula": "AlSb", "space_group": "F-43m", "lattice_lengths_A": [6.165, 6.165, 6.165], "face": "(100)", "cells_in_the_ending": 2, "outer_planes_before_relaxing": "Al, Sb₂ at 1.5 Å", "on_the_relaxed_bare_face": "each element's outermost atom lies at a depth of 0.0 Å for Sb and 0.4 Å for Al", "hse06_gap_eV": 1.55, "r2scan_rvv10_gap_without_spin_orbit_coupling_eV": 1.45, "spin_orbit_coupling_included": true, "bare_ionisation_energy_eV": 5.19, "bare_electron_affinity_eV": 3.64}, "film": {"formula": "YCuO2", "space_group": "P6_3/mmc", "lattice_lengths_A": [3.519, 3.519, 11.347], "face": "(11-22)", "cells_in_the_ending": 1, "outer_planes_before_relaxing": "O, Cu at 0.5 Å, O at 1.1 Å, Y₂ at 1.4 Å (the cut goes through a plane of O₂, and leaves it partly filled, with O)", "on_the_relaxed_bare_face": "each element's outermost atom lies at a depth of 0.0 Å for O, 0.5 Å for Cu and 1.2 Å for Y", "note": "The lattice lengths are the unstrained crystal's, and the bare levels the strained film's.", "hse06_gap_eV": 3.93, "r2scan_rvv10_gap_without_spin_orbit_coupling_eV": 2.94, "spin_orbit_coupling_included": true, "bare_ionisation_energy_eV": 5.73, "bare_electron_affinity_eV": 1.8}, "fit": "1 cell of YCuO₂(11-22) on 4 of AlSb(100), with [1-100] along [001], in 76.0 Å² and 152 atoms; the film is strained by +3.8% and +1.1% in the plane and −2.4% along its normal", "values": {"valence_offset_eV": -1.64, "conduction_offset_eV": 0.74, "work_of_separation_J_per_m2": 1.94, "shortest_distance_across_A": 1.71, "interface_dipole_eV": -1.1, "alignment": "straddling (type I), with the lower conduction edge in AlSb and the higher valence edge in AlSb"}, "standard_errors": {}, "definitions": {"valence_offset_eV": "The film's valence edge less the substrate's.", "conduction_offset_eV": "The film's conduction edge less the substrate's.", "work_of_separation_J_per_m2": "The energy to part the interface into two relaxed slabs, with the film still strained.", "shortest_distance_across_A": "The shortest distance between an atom of the substrate and one of the film.", "interface_dipole_eV": "How far joining raises the film's levels against the substrate's, from where a common vacuum level puts them."}, "search": ["the learned potential PET-MAD, with D3's dispersion, relaxed 32 placings of 2 pairs of endings, and has a work of separation of 1.89 J/m² for this one", "AlSb(100) is made neutral by a partly filled outer plane, and ends, before relaxing and in 2 cells of its face, in Al, Sb₂ at 1.5 Å", "YCuO₂ ends, before relaxing and in one cell of its face, in O, Cu at 0.5 Å, O at 1.1 Å, Y₂ at 1.4 Å (the cut goes through a plane of O₂, and leaves it partly filled, with O)"], "other_endings": ["in the same DFT with AlSb ending in Sb, Al₂ at 1.5 Å, which ranks 1.21 J/m² behind: valence offset −1.27 eV, conduction offset +1.11 eV, dipole −0.70 eV and work of separation 1.04 J/m², with a bare ionisation energy of 5.17 eV for AlSb and O–Al nearest across (its joined cell's furthest atom, of Al, moved 1.15 Å; less sure, for states deep in a bare slab's gap and a rearranged bare slab)"], "bonding": "shortest distance across 1.71 Å (O–Al, the film's atom first); contacts within 1.17 times their covalent radii and 0.7 Å of both atoms' shortest: O–Al 2.6 per nm² at 1.71–1.74 Å, Cu–Sb 2.6 per nm² at 2.47–2.52 Å, Y–Sb 2.6 per nm² at 3.15–3.20 Å", "structure": {"cell_A": [[4.359, 4.359, 0.0], [-8.719, 8.719, 0.0], [0.0, 0.0, 56.0]], "symbols": "Al Sb Sb Al Al Sb Sb Al Al Sb Sb Al Al Sb Sb Al Al Sb Sb Al Al Sb Sb Al Al Sb Sb Al Al Sb Sb Al Al Sb Sb Al Al Sb Sb Al Al Sb Sb Al Al Sb Sb Al Al Sb Sb Al Al Sb Sb Al Al Sb Sb Al Al Sb Sb Al O Cu O Y Y O O Cu Cu O O Y Y O O Cu Cu O O Y Y O O Cu Cu O O Y Y O O Cu Cu O O Y Y O O Cu Cu O O Y Y O O Cu Cu O O Y Y O O Cu Cu O O Y Y O O Cu Cu O O Y Y O O Cu Cu O O Y Y O O Cu Cu O O Y Y O Cu O", "substrate_atoms": 64, "positions_from_the_learned_potential_A": [[0.01, 0.04, 8.01], [1.92, 4.37, 7.28], [-1.9, 4.37, 7.28], [-6.52, 10.91, 8.86], [-2.18, 2.19, 8.86], [0.01, 2.14, 10.45], [0.01, 6.58, 10.46], [-0.0, 0.0, 11.99], [-0.0, 4.36, 11.99], [2.18, 4.36, 13.53], [-2.18, 4.36, 13.53], [2.18, 2.18, 15.07], [-2.18, 2.18, 15.07], [0.0, 2.18, 16.62], [0.0, 6.54, 16.62], [0.0, 0.0, 18.16], [0.0, 4.36, 18.16], [2.18, 4.36, 19.7], [-2.18, 4.36, 19.7], [2.18, 2.18, 21.24], [-2.18, 2.18, 21.24], [0.0, 2.18, 22.78], [0.0, 6.54, 22.78], [0.0, 0.0, 24.32], [0.0, 4.36, 24.32], [2.16, 4.36, 25.84], [-2.19, 4.32, 25.88], [2.17, 2.22, 27.43], [-2.12, 2.13, 27.43], [0.02, 1.93, 29.01], [0.02, 6.54, 28.93], [-0.54, 4.17, 30.17], [-4.35, 4.4, 8.01], [-2.44, 8.73, 7.28], [-6.26, 8.73, 7.28], [-2.16, 6.55, 8.86], [-6.54, 6.55, 8.86], [-4.35, 6.5, 10.45], [-4.35, 10.94, 10.46], [-4.36, 4.36, 11.99], [-4.36, 8.72, 11.99], [-2.18, 8.72, 13.53], [-6.54, 8.72, 13.53], [-2.18, 6.54, 15.07], [-6.54, 6.54, 15.07], [-4.36, 6.54, 16.62], [-4.36, 10.9, 16.62], [-4.36, 4.36, 18.16], [-4.36, 8.72, 18.16], [-2.18, 8.72, 19.7], [-6.54, 8.72, 19.7], [-2.18, 6.54, 21.24], [-6.54, 6.54, 21.24], [-4.36, 6.54, 22.78], [-4.36, 10.9, 22.78], [0.0, 8.72, 24.32], [-4.36, 8.72, 24.32], [-2.16, 8.71, 25.83], [-6.53, 8.75, 25.86], [-2.13, 6.54, 27.36], [-6.5, 6.52, 27.35], [-4.3, 6.53, 28.94], [-4.3, 11.1, 28.84], [-5.0, 8.87, 29.91], [-4.54, 10.49, 48.72], [-3.21, 9.46, 48.2], [-1.87, 8.25, 47.89], [-6.18, 10.54, 47.57], [-4.19, 4.47, 47.53], [-7.11, 8.69, 47.13], [-2.1, 5.02, 47.15], [-5.93, 7.38, 46.83], [-0.84, 3.81, 46.73], [0.49, 2.57, 46.46], [-4.54, 6.26, 46.42], [-0.09, 0.42, 45.92], [-2.36, 7.01, 46.14], [-5.36, 11.43, 45.69], [-0.21, 7.79, 45.66], [-4.03, 10.18, 45.27], [1.06, 6.57, 45.19], [2.29, 5.27, 44.81], [-2.81, 8.91, 44.77], [1.45, 3.19, 44.46], [-5.04, 5.32, 44.39], [0.79, 1.0, 44.02], [-2.9, 6.06, 44.04], [-6.69, 8.47, 43.53], [-1.65, 4.81, 43.56], [-0.38, 3.56, 43.11], [-5.45, 7.21, 43.11], [-1.1, 1.37, 42.79], [-3.28, 7.91, 42.78], [2.54, 3.55, 42.46], [-1.11, 8.62, 42.46], [-4.92, 11.01, 41.96], [0.15, 7.37, 41.97], [1.41, 6.12, 41.47], [-3.66, 9.77, 41.47], [0.69, 3.93, 41.15], [-5.84, 6.12, 41.14], [-0.03, 1.75, 40.82], [-3.67, 6.82, 40.82], [-7.48, 9.22, 40.32], [-2.41, 5.57, 40.33], [-1.15, 4.32, 39.84], [-6.22, 7.97, 39.83], [-1.87, 2.14, 39.51], [-4.05, 8.68, 39.5], [1.77, 4.31, 39.18], [-1.88, 9.39, 39.18], [3.03, 3.06, 38.68], [-0.61, 8.14, 38.69], [0.65, 6.88, 38.2], [-4.42, 10.53, 38.19], [-0.07, 4.7, 37.87], [-6.61, 6.88, 37.86], [-0.79, 2.51, 37.54], [-4.44, 7.59, 37.54], [0.47, 1.26, 37.04], [-3.17, 6.34, 37.05], [-1.91, 5.09, 36.56], [-6.98, 8.74, 36.55], [-2.63, 2.9, 36.23], [-4.81, 9.44, 36.23], [0.96, 5.13, 35.86], [-2.66, 10.19, 35.87], [2.22, 3.85, 35.46], [-1.37, 8.96, 35.4], [-0.1, 7.7, 34.9], [-5.25, 11.32, 34.99], [-0.9, 5.56, 34.62], [-7.46, 7.7, 34.62], [-1.62, 3.4, 34.24], [-5.33, 8.47, 34.24], [-0.37, 2.13, 33.83], [-4.09, 7.2, 33.84], [-2.84, 5.95, 33.36], [0.82, 0.85, 33.32], [-3.41, 3.74, 32.89], [-5.8, 10.39, 32.96], [0.01, 6.04, 32.55], [-3.62, 11.07, 32.6], [1.27, 4.75, 32.17], [-2.35, 9.81, 32.27], [-1.07, 8.56, 31.96], [2.65, 3.62, 31.94], [-1.94, 6.59, 31.5], [-8.39, 8.54, 31.42], [-6.15, 9.01, 31.16], [-0.3, 8.76, 30.13], [-1.96, 4.36, 31.16]], "relaxed_positions_A": [[0.01, 0.04, 8.01], [1.92, 4.37, 7.28], [-1.9, 4.37, 7.28], [-6.52, 10.91, 8.86], [-2.18, 2.19, 8.86], [0.01, 2.14, 10.45], [0.01, 6.58, 10.46], [0.0, 0.0, 11.99], [0.0, 4.36, 11.99], [2.18, 4.36, 13.53], [-2.18, 4.36, 13.53], [2.18, 2.18, 15.07], [-2.18, 2.18, 15.07], [0.0, 2.18, 16.62], [0.0, 6.54, 16.62], [0.0, 0.0, 18.16], [0.0, 4.36, 18.16], [2.18, 4.36, 19.7], [-2.18, 4.36, 19.7], [2.18, 2.18, 21.24], [-2.18, 2.18, 21.24], [0.0, 2.18, 22.78], [0.0, 6.54, 22.78], [0.0, 0.0, 24.32], [0.0, 4.36, 24.32], [2.17, 4.36, 25.85], [-2.19, 4.33, 25.88], [2.17, 2.22, 27.43], [-2.12, 2.14, 27.44], [0.02, 1.95, 29.03], [0.01, 6.51, 28.93], [-0.52, 4.18, 30.24], [-4.35, 4.4, 8.01], [-2.44, 8.73, 7.28], [-6.26, 8.73, 7.28], [-2.16, 6.55, 8.86], [-6.54, 6.55, 8.86], [-4.35, 6.5, 10.45], [-4.35, 10.94, 10.46], [-4.36, 4.36, 11.99], [-4.36, 8.72, 11.99], [-2.18, 8.72, 13.53], [-6.54, 8.72, 13.53], [-2.18, 6.54, 15.07], [-6.54, 6.54, 15.07], [-4.36, 6.54, 16.62], [-4.36, 10.9, 16.62], [-4.36, 4.36, 18.16], [-4.36, 8.72, 18.16], [-2.18, 8.72, 19.7], [-6.54, 8.72, 19.7], [-2.18, 6.54, 21.24], [-6.54, 6.54, 21.24], [-4.36, 6.54, 22.78], [-4.36, 10.9, 22.78], [0.0, 8.72, 24.32], [-4.36, 8.72, 24.32], [-2.16, 8.72, 25.84], [-6.53, 8.75, 25.87], [-2.14, 6.55, 27.36], [-6.51, 6.53, 27.35], [-4.3, 6.52, 28.97], [-4.3, 11.08, 28.86], [-4.98, 8.85, 29.96], [-4.55, 10.49, 48.71], [-3.21, 9.46, 48.19], [-1.87, 8.25, 47.88], [-6.18, 10.54, 47.55], [-4.19, 4.47, 47.51], [-7.11, 8.69, 47.11], [-2.1, 5.02, 47.14], [-5.93, 7.37, 46.82], [-0.84, 3.81, 46.72], [0.49, 2.57, 46.45], [-4.55, 6.26, 46.41], [-0.09, 0.42, 45.91], [-2.37, 7.0, 46.13], [-5.37, 11.43, 45.68], [-0.21, 7.79, 45.65], [-4.04, 10.18, 45.26], [1.06, 6.57, 45.18], [2.29, 5.27, 44.8], [-2.81, 8.91, 44.76], [1.45, 3.19, 44.45], [-5.05, 5.32, 44.37], [0.78, 1.0, 44.01], [-2.9, 6.06, 44.03], [-6.69, 8.47, 43.52], [-1.66, 4.81, 43.55], [-0.39, 3.56, 43.1], [-5.46, 7.21, 43.1], [-1.11, 1.37, 42.77], [-3.28, 7.91, 42.77], [2.53, 3.55, 42.45], [-1.11, 8.62, 42.45], [-4.93, 11.01, 41.95], [0.15, 7.37, 41.95], [1.41, 6.12, 41.46], [-3.66, 9.77, 41.46], [0.69, 3.93, 41.13], [-5.85, 6.11, 41.13], [-0.03, 1.75, 40.81], [-3.68, 6.82, 40.81], [-7.49, 9.22, 40.31], [-2.41, 5.57, 40.31], [-1.15, 4.32, 39.82], [-6.22, 7.97, 39.82], [-1.87, 2.13, 39.49], [-4.05, 8.68, 39.49], [1.77, 4.31, 39.17], [-1.88, 9.39, 39.17], [3.03, 3.06, 38.67], [-0.62, 8.14, 38.67], [0.64, 6.88, 38.18], [-4.42, 10.53, 38.18], [-0.07, 4.7, 37.86], [-6.61, 6.88, 37.85], [-0.79, 2.51, 37.53], [-4.44, 7.59, 37.53], [0.47, 1.26, 37.03], [-3.18, 6.34, 37.04], [-1.92, 5.09, 36.54], [-6.99, 8.74, 36.54], [-2.64, 2.9, 36.22], [-4.81, 9.44, 36.21], [0.95, 5.13, 35.85], [-2.66, 10.19, 35.86], [2.22, 3.86, 35.45], [-1.38, 8.96, 35.39], [-0.11, 7.71, 34.91], [-5.25, 11.32, 35.0], [-0.91, 5.57, 34.6], [-7.46, 7.7, 34.6], [-1.62, 3.4, 34.24], [-5.33, 8.47, 34.23], [-0.39, 2.13, 33.82], [-4.09, 7.21, 33.83], [-2.84, 5.96, 33.37], [0.81, 0.86, 33.33], [-3.41, 3.76, 32.88], [-5.81, 10.39, 32.96], [0.02, 6.05, 32.56], [-3.63, 11.06, 32.6], [1.27, 4.76, 32.18], [-2.36, 9.8, 32.25], [-1.07, 8.57, 31.94], [2.64, 3.64, 31.97], [-1.95, 6.61, 31.49], [-8.4, 8.55, 31.4], [-6.16, 9.01, 31.18], [-0.29, 8.72, 30.1], [-1.97, 4.37, 31.18]], "largest_force_eV_per_A": 0.06}, "notes_on_the_results": {"warnings": ["Alone, the slab of AlSb has states deep in its gap, as a face that isn't fully reconstructed does. Its bare levels, the dipole and the work may therefore be far from a real surface's, and so may the line-up where the crystals hardly bond.", "In the slab of YCuO₂, the elements' potentials have shifted from the bulk's by amounts that differ by 0.38 eV, and their mean places its edges.", "YCuO₂'s bare levels, and so the dipole, are those of its partly filled plane, and may be far from a real surface's. So may the line-up, where the crystals hardly bond.", "The joined cell has rearranged, moving an atom of Cu in YCuO₂ by 3.5 Å, and another search could end elsewhere.", "The crystals have begun to react or mix, and the values include that. These atoms have lost at least half of their shortest bonds to their own crystal, and are bonded to the other: 2 O of YCuO₂ (from Cu to Al) and 1 Cu of YCuO₂ (from O to Sb).", "Alone, the slab of AlSb has rearranged, moving an atom of Al by 1.8 Å. Its bare levels are that slab's, and the work is measured against it."]}, "run_times": ["structure search with the learned potential PET-MAD and D3 (152 atoms): 548 s on 16 vCPUs (AMD EPYC).", "r²SCAN+rVV10 potentials and edges of a bulk crystal in our DFT code, 2 runs (2 to 8 atoms): 6 to 8 s each on 16 vCPUs (AMD EPYC).", "HSE06 band edges of a bulk crystal in our DFT code, 2 runs (2 to 8 atoms): 12 to 15 s each on 16 vCPUs (AMD EPYC).", "r²SCAN+rVV10 relaxation of a slab in our DFT code, 5 runs (64 to 152 atoms): 100 to 887 s each on 16 vCPUs (AMD EPYC, Intel Xeon).", "r²SCAN+rVV10 single point of a slab in our DFT code, 5 runs (64 to 152 atoms): 32 to 337 s each on 16 vCPUs (AMD EPYC, Intel Xeon)."]}